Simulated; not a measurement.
{"property": "how strain changes a point defect's energies", "host": "β-Ga2O3", "formula": "Ga2O3", "defect": "Sn on a site of Ga paired with a vacancy of Ga", "symbol": "Sn_Ga–v_Ga", "method": "Plane-wave PAW DFT, in a supercell of 170 sites with one k-point away from Γ, Gaussian smearing of 0.01 eV and no symmetry, at 0 K and without vibrations, dispersion or spin–orbit coupling. Each charge starts from its own lowest site, structure and spin, which a search of many sites, rebonded shapes and random moves had found in r²SCAN and HSE06, without strain and with an older build. HSE06 relaxed the atoms to 0.005 eV/Å without strain, and to 0.01 at each strain of the series. DD-r²SCAN and r²SCAN each moved the atoms again, without strain. Each method has its own lattice and elastic constants, and its cutoff's middle is 510 eV in HSE06, 570 eV in DD-r²SCAN and 570 eV in r²SCAN. DD-r²SCAN is a dielectric-dependent global hybrid on r²SCAN, whose 26.5% of exact exchange is the inverse of r²SCAN's optical permittivity. G₀W₀ gives only the slope of the host's gap, on r²SCAN's orbitals and lattice and among 4×2×2 k-points, and warned that its gap or screening isn't converged. Each relaxed cell was searched for lower electronic states, with an open shell's net spin held. A strained one starts from the unstrained structure and magnetic order, so another form may come lower under strain. Dipoles come from the stress less the perfect supercell's, averaged over the defect's own symmetry. Charged formation energies have Kumagai and Oba's correction, with r²SCAN's static permittivity and its slope in the strain. Their dipoles take the band edge's own slope, in place of the program's estimated offset.", "known_error": "Against measurements, and as a share of their mean size, HSE06 missed the volumes of 12 dopants in Si, Ge, GaAs and diamond by 20% on average, the pressure shifts of 16 levels in Si, Ge, GaAs and InP by 19%, and the traceless dipoles of 6 defects in Si and diamond by 26%, with every clear sign right. Most of those levels' shifts are largely the band's own. No other host was checked, and so no oxide or nitride.", "definitions": "Strain and stress are positive in tension. The conventional cell's a lies along x and its b in the plane of x and y, and tensors are listed as xx, yy, zz, yz, xz and xy. The elastic dipole is minus the formation energy's slope in the strain, with the atoms' chemical potentials fixed. The relaxation volume is that energy's slope in the pressure, where 1 Å³ is 6.24 meV/GPa. It's the crystal's change of volume at a fixed number of sites. An atom's listed neighbours are only its nearest, and may leave out bonds that are over about a tenth longer. So these volumes and the series leave out the new site that a vacancy's atom may take elsewhere, which its formation volume and enthalpy would include. A charged defect's values depend on where its electrons go, and have the Fermi level tied to the valence band's top unless they name the conduction band. Where a strain splits either edge, dipoles and slopes take its mean, while the series takes the highest valence state and the lowest conduction one. Under biaxial strain the crystal is a film on the named plane with a free face, and under uniaxial stress a bar along the named direction with free sides, both by linear elasticity. The values hold only for the printed form and its copies under the host's symmetry. Any form on an unlike site or along an unlike bond wasn't strained, though it can lie close in energy and have slopes of the other sign.", "notes": ["By the search it can also take the charge +2, at which it wasn't strained.", "All the methods share a supercell and k-point that needn't have the host's symmetry. Where an unpaired electron has nearly equal orbitals to choose from, that can pick one or turn the dipole."], "host_crystal": {"space_group": "C2/m", "a_b_c_Å": {"HSE06": [12.279, 3.042, 5.808], "DD-r²SCAN": [12.163, 3.017, 5.77], "r²SCAN": [12.256, 3.04, 5.809]}, "β_in_HSE06_degrees": 103.8, "volume_per_atom_Å3": {"HSE06": 10.53, "DD-r²SCAN": 10.28, "r²SCAN": 10.51}, "bulk_modulus_GPa": {"HSE06": 181, "DD-r²SCAN": 197, "r²SCAN": 181}, "elastic_constants_in_HSE06_GPa": {"C11": 246, "C12": 127, "C13": 135, "C15": -19, "C22": 357, "C23": 81, "C25": 14, "C33": 358, "C35": 8, "C44": 52, "C46": 18, "C55": 76, "C66": 99}, "band_gap_eV": {"HSE06": 4.19, "DD-r²SCAN": 5.74, "r²SCAN": 3.02}, "gap_under_pressure_meV_per_GPa": {"HSE06": 46.3, "DD-r²SCAN": 44.7, "r²SCAN": 45.0, "G₀W₀": 53.8}, "dipole_to_add_per_unit_charge_for_the_conduction_band_in_HSE06_eV": [8.4, 7.8, 9.0, 0.0, -0.6, 0.0]}, "states": [{"charge": 0, "net_spin_μB": 2, "structure_in_HSE06": {"point_group_within_0.04_Å": "2/m", "in_words": "One Sn lies between the sites, with 6 O at 2.03 to 2.06 Å. A site of Ga, which in the perfect crystal has 4 neighbours at a mean 1.84 Å, is empty, with 4 O at 1.86 to 2.00 Å from its middle. A second has the same distances. The largest moments, in μB, are 0.88 on O and 0.88 on O.", "nearest_atoms_Å": ["Sn 0.00 0.00 0.00", "O 0.38 1.48 -1.34", "O -0.39 1.48 1.34", "O 0.38 -1.48 -1.34", "O -0.39 -1.48 1.34", "O 1.19 0.00 3.48", "O -1.20 0.00 -3.49", "O 2.05 0.00 0.18", "O -2.05 0.00 -0.19"]}, "Bader_charges_and_volumes_in_HSE06": "Sn +2.63 e and 9.5 Å³; the perfect host's Ga +2.01 e and 7.7 Å³; the perfect host's O -1.34 e and 12.4 Å³", "elastic_dipole_eV": {"HSE06": [5.8, -4.3, 7.2, 0.0, -4.4, 0.0], "DD-r²SCAN": [6.3, -4.3, 6.4, 0.0, -4.2, 0.0], "r²SCAN": [6.0, -4.4, 5.6, 0.0, -4.5, 0.0]}, "relaxation_volume_Å3": {"HSE06": 2.8, "DD-r²SCAN": 2.5, "r²SCAN": 2.4}, "slopes_of_the_formation_energy": {"meV_per_%_of_biaxial_strain": {"(0 0 1)": {"HSE06": 34, "DD-r²SCAN": 27, "r²SCAN": 26}}, "meV_per_%_of_strain_under_uniaxial_stress": {"[1 0 0]": {"HSE06": -33, "DD-r²SCAN": -40, "r²SCAN": -38}}}}, {"charge": -2, "net_spin_μB": 0, "structure_in_HSE06": {"point_group_within_0.1_Å": "2/m", "in_words": "One Sn lies between the sites, with 6 O at 2.00 to 2.06 Å. A site of Ga, which in the perfect crystal has 4 neighbours at a mean 1.84 Å, is empty, with 4 O at 1.88 to 2.01 Å from its middle. A second has the same distances.", "nearest_atoms_Å": ["Sn 0.00 0.00 0.00", "O -0.28 -1.50 1.39", "O 0.27 1.49 -1.39", "O 0.27 -1.50 -1.39", "O -0.28 1.50 1.38", "O -1.86 0.01 -0.74", "O 1.85 -0.01 0.74", "O -2.83 -0.01 2.57", "O 2.82 0.01 -2.58"]}, "Bader_charges_and_volumes_in_HSE06": "Sn +2.59 e and 9.5 Å³", "elastic_dipole_eV": {"HSE06": [12.2, -1.2, 14.5, 0.0, 3.9, 0.0], "DD-r²SCAN": [12.3, -1.6, 14.7, 0.0, 4.3, 0.0], "r²SCAN": [11.9, -1.0, 13.6, 0.0, 4.7, 0.0]}, "relaxation_volume_Å3": {"HSE06": 8.1, "DD-r²SCAN": 7.3, "r²SCAN": 7.8}, "relaxation_volume_with_the_Fermi_level_at_the_conduction_band_Å3": {"HSE06": -6.8, "DD-r²SCAN": -7.0, "r²SCAN": -6.6}, "slopes_of_the_formation_energy": {"meV_per_%_of_biaxial_strain": {"(0 0 1)": {"HSE06": -27, "DD-r²SCAN": -21, "r²SCAN": -30}}, "meV_per_%_of_strain_under_uniaxial_stress": {"[1 0 0]": {"HSE06": -92, "DD-r²SCAN": -94, "r²SCAN": -93}}}}], "levels": [{"transition": "(0/-2)", "notes": ["These charges' lowest forms are different centres, on unlike sites, along unlike axes or with their parts exchanged. So this level and its shifts hold only if the defect can move from one to the other."], "above_the_valence_band_eV": {"HSE06": 1.75, "DD-r²SCAN": 2.66, "r²SCAN": 0.93}, "growth_of_its_distance_from_the_valence_band_meV_per_GPa": {"HSE06": 16, "DD-r²SCAN": 15, "r²SCAN": 17}, "growth_of_its_distance_from_the_conduction_band_meV_per_GPa": {"HSE06": 30, "DD-r²SCAN": 30, "r²SCAN": 28}}], "agreement_of_the_methods": "Each of the defect's volumes and slopes has 3 methods. Of the 9 that aren't close to zero, they agree on every sign, and their range is a median 11% of the largest size. They agree on the order of the charges' volumes.", "series_in_HSE06": {"hydrostatic_pressure": {"volume_change_%": [-1.5, 0.0, 1.5], "pressure_GPa": [2.8, 0.0, -2.63], "band_gap_eV": [4.316, 4.19, 4.065], "charge_0": {"change_in_formation_energy_meV": [42, 0, -53], "mean_distance_from_Sn_to_its_6_nearest_O_Å": [2.034, 2.042, 2.05], "mean_distance_from_an_empty_site_of_Ga_to_its_neighbours_Å": [1.884, 1.903, 1.922]}, "charge_-2": {"change_in_formation_energy_meV": [127, 0, -140], "mean_distance_from_Sn_to_its_6_nearest_O_Å": [2.035, 2.041, 2.047], "mean_distance_from_an_empty_site_of_Ga_to_its_neighbours_Å": [1.915, 1.934, 1.953]}, "(0/-2)_between_different_centres_above_the_valence_band_eV": [1.793, 1.75, 1.707]}, "biaxial_strain_on_(0 0 1)": {"strain_%": [-2.0, -1.0, 0.0, 1.0, 2.0], "stress_GPa": [-7.17, -3.62, 0.0, 3.62, 7.17], "volume_change_per_unit_strain": 1.39, "band_gap_eV": [4.386, 4.293, 4.19, 4.038, 3.861], "rise_of_the_valence_top_beyond_its_mean_slope_meV": [-2, -1, 0, 41, 98], "charge_0": {"change_in_formation_energy_meV": [-62, -34, 0, 34, 64], "mean_distance_from_Sn_to_its_6_nearest_O_Å": [2.023, 2.032, 2.042, 2.052, 2.063], "mean_distance_from_an_empty_site_of_Ga_to_its_neighbours_Å": [1.886, 1.894, 1.903, 1.913, 1.923]}, "charge_-2": {"change_in_formation_energy_meV": [-22, 7, 0, -125, -319], "mean_distance_from_Sn_to_its_6_nearest_O_Å": [2.028, 2.034, 2.041, 2.048, 2.055], "mean_distance_from_an_empty_site_of_Ga_to_its_neighbours_Å": [1.905, 1.919, 1.934, 1.95, 1.968]}, "(0/-2)_between_different_centres_above_the_valence_band_eV": [1.77, 1.771, 1.75, 1.671, 1.559]}, "uniaxial_stress_along_[1 0 0]": {"strain_%": [-1.0, 0.0, 1.0], "stress_GPa": [-1.6, 0.0, 1.59], "volume_change_per_unit_strain": 0.39, "band_gap_eV": [4.221, 4.19, 4.157], "charge_0": {"change_in_formation_energy_meV": [36, 0, -30], "mean_distance_from_Sn_to_its_6_nearest_O_Å": [2.039, 2.042, 2.045], "mean_distance_from_an_empty_site_of_Ga_to_its_neighbours_Å": [1.903, 1.903, 1.904]}, "charge_-2": {"change_in_formation_energy_meV": [87, 0, -101], "mean_distance_from_Sn_to_its_6_nearest_O_Å": [2.041, 2.041, 2.041], "mean_distance_from_an_empty_site_of_Ga_to_its_neighbours_Å": [1.93, 1.934, 1.938]}, "(0/-2)_between_different_centres_above_the_valence_band_eV": [1.776, 1.75, 1.715]}}, "run_times": ["HSE06 relaxation and search for lower states of the perfect supercell, in the DFT code (170 atoms): 29 s on one H200.", "HSE06 relaxation and search for lower states, in the DFT code, 2 runs (169 atoms): 31 to 47 s each on one H100.", "HSE06 relaxations and searches for lower states under strain of the perfect supercell, in the DFT code, 2 runs (170 atoms): 53 to 57 s each on one H200.", "HSE06 relaxations and searches for lower states under strain of the perfect supercell, in the DFT code (170 atoms): 91 s on one H100.", "HSE06 relaxations and searches for lower states under strain, in the DFT code, 2 runs (169 atoms): 188 to 299 s each on one H100.", "DD-r²SCAN relaxation and search for lower states of the perfect supercell, in the DFT code (170 atoms): 42 s on one H200.", "DD-r²SCAN relaxation and search for lower states, in the DFT code, 2 runs (169 atoms): 43 to 69 s each on one H100.", "r²SCAN relaxation and search for lower states of the perfect supercell, in the DFT code (170 atoms): 139 s on 8 vCPUs (AMD EPYC).", "r²SCAN relaxation and search for lower states, in the DFT code, 2 runs (169 atoms): 210 to 317 s each on 8 vCPUs (AMD EPYC, Intel Xeon)."]}